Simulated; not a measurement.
{"material": "P-6m2 WC(10-10) on I4/mmm Sr₂TiO₄(001)", "family": "metals on semiconductors and insulators", "design": {"substrate": "Sr2TiO4", "film": "WC", "fit": 1}, "method": "One abrupt interface between two stoichiometric slabs in vacuum, at 0 K, with the film strained to the substrate. Indices are on the axes of each space group's standard setting. Each crystal was relaxed beforehand in r²SCAN+rVV10 in VASP. The learned potential PET-MAD ranked its faces and endings, and with D3 chose the arrangement, and but for magnetic metals and some other magnets set the film's thinning and inner displacements and each slab's far face, which DFT holds as they are. r²SCAN+rVV10 in our DFT code (PAW, 480 eV, dipole correction) relaxed up to 6 Å on each side of the interface, and the same atoms of each slab alone, for up to three pairs of endings. The values are those of the pair with the highest work of separation less the cost of its two cuts, which is the potential's less what the bare slabs gain in DFT. Band edges are those of the unstrained bulk crystals in HSE06, plus any spin–orbit shift from r²SCAN in VASP, lined up by the atoms' potentials in each slab's middle, and followed to the interface along any field there.", "check_against_measurements": {"summary": "The barriers were compared with published measurements on 249 pairs, whatever face was measured and with a pair's two barriers related by its measured gap, and were 0.45 eV off for electrons and 0.53 for holes (root mean square), with the largest misses on wide gaps. Their differences between two substrates under one metal beat predicting none, though for electrons only narrowly without the gaps of over 5 eV, but those between two metals on one substrate didn't: they were 0.44 eV off against 0.38, though 70% of those measured at 0.2 eV or more had the right sign. The works were compared with those of 62 pairs, mostly from liquid drops on ceramics or glass and then raised by 28% (the median by which the solid metals' calculated surface energies exceed their liquids' measured surface tensions), and were 0.76 J/m² too high on average, most of all on nitrides, SiC and diamond, and their differences were worse than predicting none (1.04 against 0.54 J/m²). The dipole is unchecked. Where two metals' barriers were calculated to differ by 0.65 eV or more, the measured difference was typically a third of that, so a ranking of metals is the calculation's, and may not hold in real contacts. The 25 electron barriers that were calculated at 0.6 eV or less, with 1.5 eV or more for holes, were 0.5 eV too low on average. About a fifth of the library was added after this comparison: most of its magnets, ordered alloys and semimetals, every crystal of over 24 atoms, and those with Pr, Nd or a noble gas. Eleven electron barriers with those metals, seven of them Cr's, were then 0.77 eV off, or 0.43 without Cr on BN, which was 2.2 eV too low. Three more were stopped unfinished.", "properties": {"electron barrier": {"bar": "missed, with an error in a change of substrate of 0.63 eV, against a bar of 0.40 and 1.31 for predicting no change", "least_change_taken_as_resolved": "0.65 eV"}, "hole barrier": {"bar": "missed, with an error in a change of substrate of 0.80 eV, against a bar of 0.40 and 1.71 for predicting no change", "least_change_taken_as_resolved": "0.8 eV"}}, "failed": {"a barrier's change between two metals on one substrate": "an error of 0.44 eV, against a bar of 0.40 and 0.38 for predicting no change", "work of separation": "an error in a change of 1.04 J/m², against a bar of 0.45 and 0.54 for predicting no change"}}, "known_limit": "Against measurements of liquid metals on crystals with a gap, this method's works of separation did worse than predicting no change. They are those of ideal, clean faces, and can be many times the measured ones, above all on diamond, SiC and nitrides. Our DFT code often warns that a k-mesh, which is shifted off Γ, lacks the crystal's symmetry. For 107 bulk crystals with that warning, the HSE06 gaps were within 0.1 eV of VASP's. Its effect on the slabs is untested.", "warnings": ["Nothing tests how far the two crystals would react in time, or whether this interface could be grown. Other faces, endings or oxygen contents can give very different values."], "substrate": {"formula": "Sr2TiO4", "space_group": "I4/mmm", "lattice_lengths_A": [3.881, 3.881, 12.579], "face": "(001)", "cells_in_the_ending": 1, "outer_planes_before_relaxing": "SrO, TiO₂ at 2.0 Å", "on_the_relaxed_bare_face": "each element's outermost atom lies at a depth of 0.0 Å for O, 0.2 Å for Sr and 1.9 Å for Ti", "hse06_gap_eV": 3.53, "r2scan_rvv10_gap_without_spin_orbit_coupling_eV": 2.43, "spin_orbit_coupling_included": true, "bare_ionisation_energy_eV": 4.85, "bare_electron_affinity_eV": 1.31}, "film": {"formula": "WC", "space_group": "P-6m2", "lattice_lengths_A": [2.905, 2.905, 2.833], "face": "(10-10)", "cells_in_the_ending": 1, "outer_planes_before_relaxing": "C, W at 0.8 Å, C at 2.5 Å", "on_the_relaxed_bare_face": "each element's outermost atom lies at a depth of 0.0 Å for C and 0.6 Å for W", "note": "The lattice lengths are the unstrained crystal's, and the bare levels the strained film's.", "bare_work_function_eV": 5.44}, "fit": "9 cells of WC(10-10) on 5 of Sr₂TiO₄(001), with [1-210] along [2-10], in 75.3 Å² and 195 atoms; the film is strained by +2.1% and −0.4% in the plane and −0.5% along its normal", "values": {"electron_barrier_eV": 2.41, "hole_barrier_eV": 1.13, "work_of_separation_J_per_m2": 0.7, "shortest_distance_across_A": 2.83, "interface_dipole_eV": 1.72}, "standard_errors": {}, "definitions": {"electron_barrier_eV": "The substrate's conduction edge less the Fermi level.", "hole_barrier_eV": "The Fermi level less the substrate's valence edge.", "work_of_separation_J_per_m2": "The energy to part the interface into two relaxed slabs, with the film still strained.", "shortest_distance_across_A": "The shortest distance between an atom of the substrate and one of the film.", "interface_dipole_eV": "How far joining raises the film's levels against the substrate's, from where a common vacuum level puts them."}, "search": ["the learned potential PET-MAD, with D3's dispersion, relaxed 32 placings, and has a work of separation of 0.76 J/m² for this one", "Sr₂TiO₄ ends, before relaxing and in one cell of its face, in SrO, TiO₂ at 2.0 Å", "WC ends, before relaxing and in one cell of its face, in C, W at 0.8 Å, C at 2.5 Å"], "other_endings": [], "bonding": "shortest distance across 2.83 Å (C–O, the film's atom first); contacts within 1.17 times their covalent radii and 0.7 Å of both atoms' shortest: C–Sr 6.6 per nm² at 2.83–3.14 Å, W–Sr 5.3 per nm² at 3.52–3.61 Å", "structure": {"cell_A": [[3.881, 7.763, 0.0], [-7.763, 3.881, 0.0], [0.0, 0.0, 43.2]], "symbols": "O Sr Ti O O Sr O O Sr Ti O O Sr O O Sr Ti O O Sr O O Sr Ti O O Sr O O Sr Ti O O Sr O O Sr Ti O O Sr O O Sr Ti O O Sr O O Sr Ti O O Sr O O Sr Ti O O Sr O O Sr Ti O O Sr O O Sr Ti O O Sr O O Sr Ti O O Sr O O Sr Ti O O Sr O O Sr Ti O O Sr O O Sr Ti O O Sr O W C W C W C W C W C W C W C W C W C W C W C W C W C W C W C W C W C W C W C W C W C W C W C W C W C W C W C W C W C W C W C W C W C W C W C W C W C W C W C W C W C W C W C W C W C", "substrate_atoms": 105, "positions_from_the_learned_potential_A": [[-3.89, 3.88, 6.66], [-1.94, 5.83, 6.83], [-3.88, 3.89, 8.6], [-1.94, 3.88, 8.62], [-3.88, 5.82, 8.61], [-1.94, 5.82, 10.46], [-3.89, 3.88, 10.62], [-1.94, 5.82, 12.93], [-3.88, 3.88, 13.09], [-1.94, 5.82, 14.92], [-3.88, 5.82, 14.92], [-1.94, 3.88, 14.92], [-3.88, 3.88, 16.75], [-1.94, 5.82, 16.91], [-3.86, 3.89, 19.18], [-1.94, 5.81, 19.41], [-3.89, 3.88, 21.24], [-1.93, 3.88, 21.22], [-3.88, 5.82, 21.22], [-1.92, 5.84, 23.11], [-0.05, 7.79, 23.12], [-3.89, 7.76, 6.66], [-1.94, 9.71, 6.83], [-3.88, 7.77, 8.6], [-1.94, 7.76, 8.62], [-3.88, 9.7, 8.61], [-1.94, 9.71, 10.46], [-3.89, 7.76, 10.62], [-1.94, 9.7, 12.93], [-3.88, 7.76, 13.09], [-1.94, 9.7, 14.92], [-3.88, 9.7, 14.92], [-1.94, 7.76, 14.92], [-3.88, 7.76, 16.75], [-1.94, 9.7, 16.91], [-3.89, 7.75, 19.18], [-1.95, 9.7, 19.4], [-3.89, 7.75, 21.24], [-1.94, 7.76, 21.18], [-3.88, 9.71, 21.18], [-1.95, 9.69, 23.07], [-3.88, 3.84, 23.12], [3.87, 7.76, 6.66], [-5.82, 5.83, 6.83], [-7.76, 3.89, 8.6], [-5.83, 3.88, 8.62], [-0.0, 1.94, 8.61], [-5.82, 5.82, 10.46], [3.88, 7.76, 10.62], [-5.82, 5.82, 12.93], [-7.76, 3.88, 13.09], [-5.82, 5.82, 14.92], [0.0, 1.94, 14.92], [-5.82, 3.88, 14.92], [-7.76, 3.88, 16.75], [-5.82, 5.82, 16.91], [-0.01, 0.02, 19.18], [-5.83, 5.82, 19.41], [3.87, 7.75, 21.25], [-5.82, 3.88, 21.18], [0.0, 1.94, 21.22], [-5.85, 5.79, 23.11], [-3.86, 7.8, 23.12], [-0.01, 3.88, 6.66], [1.95, 5.83, 6.83], [0.0, 3.89, 8.6], [1.94, 3.88, 8.62], [-0.0, 5.82, 8.61], [1.94, 5.82, 10.46], [-0.0, 3.88, 10.62], [1.94, 5.82, 12.93], [0.0, 3.88, 13.09], [1.94, 5.82, 14.92], [0.0, 5.82, 14.92], [-5.82, 7.76, 14.92], [0.0, 3.88, 16.75], [1.94, 5.82, 16.91], [0.01, 3.89, 19.19], [1.93, 5.82, 19.41], [-0.01, 3.87, 21.26], [-5.82, 7.76, 21.22], [0.0, 5.82, 21.22], [1.95, 5.78, 23.11], [-7.72, 3.88, 23.12], [-0.01, 7.76, 6.66], [-1.94, 1.95, 6.83], [0.0, 7.77, 8.6], [1.94, 7.76, 8.62], [-0.0, 9.7, 8.61], [-1.94, 1.94, 10.46], [-0.0, 7.76, 10.62], [-1.94, 1.94, 12.93], [0.0, 7.76, 13.09], [-1.94, 1.94, 14.92], [-3.88, 1.94, 14.92], [1.94, 7.76, 14.92], [0.0, 7.76, 16.75], [-1.94, 1.94, 16.91], [0.02, 7.75, 19.18], [-1.94, 1.93, 19.41], [-0.0, 7.76, 21.25], [1.94, 7.76, 21.23], [-3.88, 1.94, 21.18], [-1.97, 1.96, 23.11], [0.02, 3.89, 23.15], [-5.03, 6.58, 36.54], [-3.09, 7.22, 35.83], [-4.38, 7.87, 34.12], [-3.74, 5.93, 33.27], [-5.03, 6.58, 31.61], [-3.08, 7.22, 30.77], [-4.38, 7.87, 29.09], [-3.73, 5.93, 28.3], [-5.03, 6.58, 26.56], [-3.07, 7.21, 26.0], [-3.73, 9.16, 36.54], [-1.79, 9.81, 35.83], [-3.09, 10.46, 34.12], [-2.44, 8.52, 33.27], [-3.73, 9.16, 31.61], [-1.79, 9.81, 30.77], [-3.09, 10.45, 29.09], [-2.44, 8.52, 28.28], [-3.72, 9.16, 26.56], [-1.79, 9.81, 25.92], [-6.32, 3.99, 36.54], [-4.38, 4.64, 35.83], [-5.67, 5.28, 34.12], [-5.03, 3.34, 33.27], [-6.32, 3.99, 31.61], [-4.38, 4.64, 30.77], [-5.67, 5.28, 29.09], [-5.03, 3.34, 28.28], [-6.31, 3.98, 26.56], [-4.38, 4.65, 26.0], [-2.44, 5.28, 36.54], [-0.5, 5.93, 35.83], [-1.79, 6.58, 34.12], [-1.15, 4.64, 33.27], [-2.44, 5.28, 31.61], [-0.5, 5.93, 30.77], [-1.79, 6.58, 29.09], [-1.14, 4.63, 28.28], [-2.43, 5.27, 26.57], [-0.5, 5.93, 25.95], [-1.15, 7.87, 36.54], [0.79, 8.52, 35.83], [-0.5, 9.16, 34.12], [0.15, 7.22, 33.27], [-1.15, 7.87, 31.61], [0.8, 8.52, 30.77], [-0.5, 9.16, 29.09], [0.15, 7.22, 28.28], [-1.14, 7.88, 26.55], [0.82, 8.52, 25.99], [-3.73, 2.69, 36.54], [-1.79, 3.34, 35.83], [-3.09, 3.99, 34.12], [-2.44, 2.05, 33.27], [-3.73, 2.7, 31.61], [-1.79, 3.34, 30.77], [-3.09, 3.99, 29.09], [-2.44, 2.05, 28.29], [-3.73, 2.69, 26.55], [-1.8, 3.34, 25.95], [0.15, 3.99, 36.54], [2.09, 4.64, 35.83], [0.79, 5.28, 34.12], [1.44, 3.34, 33.27], [0.15, 3.99, 31.61], [2.09, 4.64, 30.77], [0.8, 5.28, 29.09], [1.44, 3.34, 28.28], [0.16, 3.99, 26.53], [2.1, 4.64, 25.95], [1.44, 6.58, 36.54], [3.38, 7.22, 35.83], [2.09, 7.87, 34.12], [2.73, 5.93, 33.27], [1.44, 6.58, 31.61], [3.38, 7.22, 30.77], [2.09, 7.87, 29.1], [2.74, 5.93, 28.3], [1.44, 6.57, 26.57], [3.37, 7.22, 26.01], [-1.15, 1.4, 36.54], [0.79, 2.05, 35.83], [-0.5, 2.7, 34.12], [0.15, 0.75, 33.27], [-1.15, 1.4, 31.61], [0.8, 2.05, 30.77], [-0.5, 2.69, 29.09], [0.15, 0.75, 28.29], [-1.13, 1.41, 26.57], [0.81, 2.04, 25.95]], "relaxed_positions_A": [[-3.89, 3.88, 6.66], [-1.94, 5.83, 6.83], [-3.88, 3.89, 8.6], [-1.94, 3.88, 8.62], [-3.88, 5.82, 8.61], [-1.94, 5.82, 10.46], [-3.89, 3.88, 10.62], [-1.94, 5.82, 12.93], [-3.88, 3.88, 13.09], [-1.94, 5.82, 14.92], [-3.88, 5.82, 14.92], [-1.94, 3.88, 14.92], [-3.88, 3.88, 16.75], [-1.94, 5.82, 16.91], [-3.87, 3.89, 19.21], [-1.94, 5.82, 19.37], [-3.88, 3.89, 21.21], [-1.94, 3.89, 21.22], [-3.88, 5.82, 21.22], [-1.92, 5.84, 23.04], [-0.04, 7.79, 23.15], [-3.89, 7.76, 6.66], [-1.94, 9.71, 6.83], [-3.88, 7.77, 8.6], [-1.94, 7.76, 8.62], [-3.88, 9.7, 8.61], [-1.94, 9.71, 10.46], [-3.89, 7.76, 10.62], [-1.94, 9.7, 12.93], [-3.88, 7.76, 13.09], [-1.94, 9.7, 14.92], [-3.88, 9.7, 14.92], [-1.94, 7.76, 14.92], [-3.88, 7.76, 16.75], [-1.94, 9.7, 16.91], [-3.89, 7.75, 19.21], [-1.94, 9.7, 19.37], [-3.88, 7.76, 21.21], [-1.94, 7.76, 21.18], [-3.88, 9.7, 21.19], [-1.94, 9.71, 23.02], [-3.89, 3.85, 23.16], [3.87, 7.76, 6.66], [-5.82, 5.83, 6.83], [-7.76, 3.89, 8.6], [-5.83, 3.88, 8.62], [-0.0, 1.94, 8.61], [-5.82, 5.82, 10.46], [3.88, 7.76, 10.62], [-5.82, 5.82, 12.93], [-7.76, 3.88, 13.09], [-5.82, 5.82, 14.92], [0.0, 1.94, 14.92], [-5.82, 3.88, 14.92], [-7.76, 3.88, 16.75], [-5.82, 5.82, 16.91], [-0.01, 0.01, 19.22], [-5.82, 5.83, 19.38], [3.88, 7.76, 21.21], [-5.82, 3.89, 21.2], [-0.0, 1.94, 21.23], [-5.84, 5.81, 23.04], [-3.86, 7.79, 23.15], [-0.01, 3.88, 6.66], [1.95, 5.83, 6.83], [0.0, 3.89, 8.6], [1.94, 3.88, 8.62], [-0.0, 5.82, 8.61], [1.94, 5.82, 10.46], [-0.0, 3.88, 10.62], [1.94, 5.82, 12.93], [0.0, 3.88, 13.09], [1.94, 5.82, 14.92], [0.0, 5.82, 14.92], [-5.82, 7.76, 14.92], [0.0, 3.88, 16.75], [1.94, 5.82, 16.91], [0.0, 3.88, 19.22], [1.94, 5.82, 19.37], [0.0, 3.88, 21.23], [-5.82, 7.76, 21.22], [0.01, 5.82, 21.22], [1.95, 5.8, 23.04], [-7.74, 3.86, 23.16], [-0.01, 7.76, 6.66], [-1.94, 1.95, 6.83], [0.0, 7.77, 8.6], [1.94, 7.76, 8.62], [-0.0, 9.7, 8.61], [-1.94, 1.94, 10.46], [-0.0, 7.76, 10.62], [-1.94, 1.94, 12.93], [0.0, 7.76, 13.09], [-1.94, 1.94, 14.92], [-3.88, 1.94, 14.92], [1.94, 7.76, 14.92], [0.0, 7.76, 16.75], [-1.94, 1.94, 16.91], [0.01, 7.76, 19.21], [-1.94, 1.94, 19.38], [0.01, 7.77, 21.21], [1.94, 7.76, 21.22], [-3.87, 1.95, 21.19], [-1.96, 1.96, 23.04], [0.02, 3.89, 23.18], [-5.03, 6.57, 36.44], [-3.09, 7.22, 35.72], [-4.38, 7.87, 34.02], [-3.74, 5.92, 33.17], [-5.03, 6.57, 31.51], [-3.09, 7.22, 30.67], [-4.38, 7.87, 29.0], [-3.74, 5.93, 28.19], [-5.04, 6.58, 26.48], [-3.08, 7.2, 25.88], [-3.74, 9.16, 36.44], [-1.8, 9.81, 35.72], [-3.09, 10.45, 34.02], [-2.45, 8.51, 33.17], [-3.74, 9.16, 31.51], [-1.79, 9.81, 30.67], [-3.09, 10.45, 29.0], [-2.44, 8.51, 28.17], [-3.74, 9.16, 26.48], [-1.8, 9.81, 25.84], [-6.32, 3.98, 36.44], [-4.38, 4.63, 35.72], [-5.68, 5.28, 34.02], [-5.03, 3.34, 33.17], [-6.32, 3.98, 31.51], [-4.38, 4.63, 30.67], [-5.68, 5.28, 28.99], [-5.03, 3.34, 28.17], [-6.32, 3.98, 26.48], [-4.39, 4.65, 25.88], [-2.44, 5.28, 36.44], [-0.5, 5.92, 35.72], [-1.8, 6.57, 34.02], [-1.15, 4.63, 33.17], [-2.44, 5.28, 31.51], [-0.5, 5.92, 30.67], [-1.8, 6.57, 29.0], [-1.14, 4.63, 28.17], [-2.43, 5.27, 26.48], [-0.5, 5.93, 25.84], [-1.15, 7.86, 36.44], [0.79, 8.51, 35.72], [-0.5, 9.16, 34.02], [0.14, 7.22, 33.17], [-1.15, 7.86, 31.51], [0.79, 8.51, 30.67], [-0.5, 9.16, 29.0], [0.14, 7.22, 28.18], [-1.15, 7.87, 26.47], [0.82, 8.52, 25.88], [-3.74, 2.69, 36.44], [-1.8, 3.34, 35.72], [-3.09, 3.98, 34.02], [-2.45, 2.04, 33.17], [-3.74, 2.69, 31.51], [-1.79, 3.34, 30.67], [-3.09, 3.98, 29.0], [-2.44, 2.05, 28.18], [-3.73, 2.69, 26.47], [-1.82, 3.33, 25.84], [0.14, 3.98, 36.44], [2.08, 4.63, 35.72], [0.79, 5.28, 34.02], [1.44, 3.34, 33.17], [0.14, 3.98, 31.51], [2.09, 4.63, 30.67], [0.79, 5.28, 28.99], [1.43, 3.34, 28.16], [0.14, 3.98, 26.44], [2.1, 4.64, 25.84], [1.44, 6.57, 36.44], [3.38, 7.22, 35.72], [2.08, 7.87, 34.02], [2.73, 5.92, 33.17], [1.44, 6.57, 31.51], [3.38, 7.22, 30.67], [2.09, 7.87, 29.0], [2.73, 5.92, 28.18], [1.43, 6.56, 26.48], [3.36, 7.21, 25.89], [-1.15, 1.4, 36.44], [0.79, 2.04, 35.72], [-0.5, 2.69, 34.02], [0.14, 0.75, 33.17], [-1.15, 1.4, 31.51], [0.79, 2.04, 30.67], [-0.5, 2.69, 28.99], [0.15, 0.75, 28.18], [-1.14, 1.41, 26.48], [0.8, 2.03, 25.84]], "largest_force_eV_per_A": 0.043}, "run_times": ["structure search with the learned potential PET-MAD and D3 (195 atoms): 269 s on 16 vCPUs (AMD EPYC).", "r²SCAN+rVV10 potentials and edges of a bulk crystal in our DFT code (7 atoms): 4 s on 16 vCPUs (AMD EPYC).", "HSE06 band edges of a bulk crystal in our DFT code (7 atoms): 5 s on 16 vCPUs (AMD EPYC).", "r²SCAN+rVV10 relaxation of a slab in our DFT code, 3 runs (90 to 195 atoms): 53 to 736 s each on 16 vCPUs (AMD EPYC).", "r²SCAN+rVV10 single point of a slab in our DFT code, 3 runs (90 to 195 atoms): 90 to 525 s each on 16 vCPUs (AMD EPYC)."]}